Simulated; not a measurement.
{"series": "On fluorinated α-Al₂O₃(0001), with 15.3 F per nm², one Al atom takes one py after another", "what_changes": "their number", "about": "These values are gathered from the members' own records, and the series may have further members that aren't given here. A pair of members is compared in the methods that have both. The methods disagree on it if two put it in opposite orders, each by more than any stated margin, and it's otherwise too close to tell if one is within that margin. Signs are counted likewise. A percentage is null where the mean size is within the margin. Agreement between methods doesn't show that they're right.", "quantities": [{"quantity": "the energy of the whole removal from this site, in eV", "methods_and_checks": ["A model of a step in thermal atomic layer etching. Materials and reagents are varied systematically, so this pair needn't be a known or workable etch. Each value is the energy of its equation's right side less the left, so a large positive one is a very unfavourable step. What isn't in square brackets is a gas. Each gas is the one written molecule, though some would condense or form dimers, as those of Al and Ga do strongly. Plane-wave PAW DFT, with no zero-point terms. Learned potentials proposed the structures, r²SCAN+rVV10 converged them, and any other method is a single point on those. RPBE has no dispersion term, so can put a state that dispersion binds, as it does a large adsorbed molecule, far too high. This sort of step hasn't been checked against measurements on surfaces. With two or more ligands on the atom, one search alone can miss a far lower form. "], "members": [{"member": "1", "note": "[surface] + pyridine → [vacancy] + AlF₃(py). Its own record lists a doubt.", "r²SCAN+rVV10": 2.85, "HSE06-D3(BJ)": 2.67, "rev-vdW-DF2": 2.17, "RPBE": 0.91, "ωB97M-V": 2.74}, {"member": "2", "note": "[surface] + 2 pyridine → [vacancy] + AlF₃(py)₂. Its own record lists a doubt.", "r²SCAN+rVV10": 1.95, "HSE06-D3(BJ)": 1.87, "rev-vdW-DF2": 1.41, "RPBE": 0.51, "ωB97M-V": 1.89}], "agreement": {"margin": 0.03, "all methods but RPBE": {"on_each_member's_sign": {"agree": 2, "disagree": 0}, "on_each_pair's_order": {"agree": 1, "disagree": 0}}, "all methods": {"on_each_member's_sign": {"agree": 2, "disagree": 0}, "on_each_pair's_order": {"agree": 1, "disagree": 0}}, "HSE06-D3(BJ) against r²SCAN+rVV10": {"on_each_member's_sign": {"agree": 2, "disagree": 0}, "on_each_pair's_order": {"agree": 1, "disagree": 0}, "mean_difference": -0.13, "mean_absolute_difference_as_percent_of_the_mean_size": 5.4, "mean_absolute_difference_in_changes_between_members_as_percent_of_their_mean_size": 11.1}, "rev-vdW-DF2 against r²SCAN+rVV10": {"on_each_member's_sign": {"agree": 2, "disagree": 0}, "on_each_pair's_order": {"agree": 1, "disagree": 0}, "mean_difference": -0.61, "mean_absolute_difference_as_percent_of_the_mean_size": 25.4, "mean_absolute_difference_in_changes_between_members_as_percent_of_their_mean_size": 15.6}, "ωB97M-V against r²SCAN+rVV10": {"on_each_member's_sign": {"agree": 2, "disagree": 0}, "on_each_pair's_order": {"agree": 1, "disagree": 0}, "mean_difference": -0.085, "mean_absolute_difference_as_percent_of_the_mean_size": 3.5, "mean_absolute_difference_in_changes_between_members_as_percent_of_their_mean_size": 5.6}, "RPBE against r²SCAN+rVV10": {"on_each_member's_sign": {"agree": 2, "disagree": 0}, "on_each_pair's_order": {"agree": 1, "disagree": 0}, "mean_difference": -1.69, "mean_absolute_difference_as_percent_of_the_mean_size": 70.4, "mean_absolute_difference_in_changes_between_members_as_percent_of_their_mean_size": 55.6}}}]}